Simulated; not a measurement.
{"formula": "GaAsS4", "space_group": "P2_1/c", "property": "effective masses", "method": {"name": "r²SCAN+rVV10 without spin–orbit coupling or phonons, as the bare bands' conductivity masses, averaged over each edge's carriers at 300 K", "program": "The DFT code and BoltzTraP2 26.3.1", "known_error": "In our tests against HSE06 with spin–orbit coupling, r²SCAN's mean masses were 8% off for the electrons of 12 semiconductors and 13% off for the holes of nine, which were mostly too light."}, "notes": ["The layers lie in the bc plane.", "A carrier's mass is the harmonic mean over directions.", "The distance to the next band is the least at one k-point, among the states within 0.1 eV of the edge.", "Coordinates of k are in the reciprocal axes of the conventional cell.", "The remaining notes are on the crystal's structure and ground state.", "The gap in r²SCAN+rVV10 is typically 20 to 30% too narrow, by our tests."], "structure": {"cell": {"a": 8.299, "b": 7.953, "c": 12.043, "beta": 133.14}, "sites": [["Ga", "4e", 0.1293, 0.0328, 0.3845], ["As", "4e", 0.1393, 0.2417, 0.6449], ["S", "4e", 0.2189, 0.7255, 0.9997], ["S", "4e", 0.2451, 0.011, 0.7772], ["S", "4e", 0.2504, 0.2284, 0.0261], ["S", "4e", 0.2807, 0.0297, 0.2825]], "relaxed_in": "r²SCAN+rVV10", "starting_structure": "a guess, made by putting other elements into another crystal's structure, and relaxing or resizing it with learned potentials"}, "values": {"electron_mass_mₑ": 1.1, "electron_masses_by_direction_mₑ": {"along b": 0.93, "at 12° from a": 1.1, "at 12° from the normal to the ab plane": 1.3}, "electron_mass_within_layers_mₑ": 1.0, "electron_density_of_states_mass_mₑ": 1.6, "effective_density_of_conduction_states_at_300_K_per_cm3": 5e+19, "conduction_bottom_at": "near k = (0.05, 0, 0.19)", "distance_to_the_next_conduction_band_eV": 0.05, "hole_mass_mₑ": 1.8, "hole_masses_by_direction_mₑ": {"along c": 0.81, "along b": 2.3, "normal to the bc plane": 28}, "hole_mass_within_layers_mₑ": 1.2, "hole_density_of_states_mass_mₑ": 3.6, "effective_density_of_valence_states_at_300_K_per_cm3": 1.7e+20, "valence_top_at": "zone-boundary point k = (0.5, 0, 0)", "distance_to_the_next_valence_band_eV": 0.13}, "ground_state": {"method": "r²SCAN+rVV10", "program": "dft", "energy_above_hull_meV_per_atom": 75, "magnetic_order": "none"}, "run_times": {"this_property": ["r²SCAN+rVV10 single point with band energies, 7 runs (24 atoms, 3×3×3 k-mesh): from 7 s (bands at 1 k-point) to 61 s (bands at 320 k-points) on 16 vCPUs (AMD EPYC), summing to 3.3 min.", "BoltzTraP2, band interpolation and Boltzmann transport (24 atoms, 7 bands, 529 irreducible k-points): 10 s on 4 vCPUs (Intel Xeon).", "Together these used 53 vCPU-minutes."]}}